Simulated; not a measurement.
{"what": "One Br atom of 25 eV hits bare Si(100), with buckled dimers (p(2×2)), along the normal, as an ion from a plasma would", "aimed_at": "point 1 of an evenly scattered sequence", "series": "Other records change one of the energy, the projectile, the angle, the aim and the surface.", "method": "Born–Oppenheimer dynamics on r²SCAN forces from plane-wave PAW DFT in VASP, at a cutoff of 400 eV, with the PAW files Si_GW, H_GW and Br_GW, the Γ point, Gaussian smearing of 0.08 eV and no dipole correction. Our script moved the atoms by velocity Verlet, with a varying time step. The slab was relaxed in r²SCAN, to forces of 0.04 eV/Å, and starts at rest, with no thermal or zero-point motion. The Br arrives as a neutral atom with 25 eV far from the surface, and stands for an ion that has been neutralised on its way in. It starts spin-polarised, and the total spin is free to change. The atoms at the slab's back are on weak springs, with friction and a mass of at least 16 daltons, so that they take up the shock as a deep solid would. Atoms over 6.1 Å to the side of the first contact have a weaker friction, which takes up what would have spread sideways, unless the projectile has touched them or they're off their sites. Spin-polarised states are tried as atoms come loose. They're also tried every 70 steps while a bond is broken. From 409 fs on, up to 32 more trials come every four steps while a recoil of B, C, N, O, S, Se, Mo or W that has been torn from its bonds has no moment, or has come back with a high spin (when a lower one is tried), and up to 20 of them every ten steps while a bond is broken and there's no spin. A torn recoil counts as loose. If a trial's state is lower, and the atom or group that gains the moment is loose, that gets the difference back as motion, having been pulled back by too high a state. Otherwise the difference is lost. Whatever comes clear of the slab is taken out of the cell, and its energy is corrected for the rest of its way by calculating it and the slab apart. The run ends 60 fs after the last atom had 1 eV or was on its way out, or at a limit of time or steps. It goes on for up to 510 fs after the hardest collision while a halogen, or a projectile heavier than He, is driven in and most of the energy is potential, since it may then rebound. If a bond has changed, an atom other than H is over 2 Å from its place, or the slab has gained or lost an atom, it's then relaxed with its back held, which is a sudden quench.", "surface": "The slab was cut from the bulk crystal, with 7 atomic layers and an H-capped back. The lowest 2 layers and their H are held. The p(2×2) buckling stands in for the real face's closely related c(4×2). For this impact it was repeated sideways, to 2 times the area and thickened by 2.7 Å of its crystal. The cell is Si₁₄₄H₃₂, over 236 Å², and 11.9 Å thick. Here only 64 atoms count as its back, and the rest are free.", "known_errors": "This is one trajectory, and no yield or mean. The first collision changes smoothly with the aim and the energy, but what leaves and what damage stays can change wholly with a shift of a few tenths of an Å, as a real surface's vibrations would bring. The surface is undamaged, where one under a plasma is soon disordered. The electrons stay in their ground state, so an ion's neutralisation energy and any heating of the electrons are left out. Along the part of its path that lies no more than 1 Å outside the slab, Lindhard and Scharff's formula puts the projectile's loss to them at 1.6 eV (6% of its energy), which is only a rough guide for so slow an atom. The usual cells' sizes and frictions were tested with the learned potential NEP89 and a ZBL repulsion, on 780 impacts of Ar at 25 to 75 eV on 13 surfaces, against cells of about 800 to 1,500 atoms, which for the amorphous ones were wider but no deeper. The projectile's fate was the same in 97%, and the energy that it kept differed by a mean 0.4% of the impact's. Where either cell lost an atom off its top, both lost as many in about 70%. The counts of broken bonds differed by 28% of their mean. This sort of impact hasn't been checked against measurements.", "doubts": ["Some of these results are doubtful; see the notes after them."], "depths": "Depths count down from the host's top, which is the highest atom of its own elements in the slab at rest, outside any loose molecule, and are negative above that. Bonds are judged by distance.", "first_atoms_near_the_line_of_flight_in_r²SCAN": [{"atom": "Si", "depth_Å": 0.0, "off_the_line_by_Å": 1.79, "bonded_to": "3 Si", "its_shortest_bond_Å": 2.32}, {"atom": "Si", "depth_Å": 1.43, "off_the_line_by_Å": 0.84, "bonded_to": "4 Si", "its_shortest_bond_Å": 2.33}, {"atom": "Si", "depth_Å": 2.67, "off_the_line_by_Å": 1.49, "bonded_to": "4 Si", "its_shortest_bond_Å": 2.38}, {"atom": "Si", "depth_Å": 4.08, "off_the_line_by_Å": 1.92, "bonded_to": "4 Si", "its_shortest_bond_Å": 2.37}], "outcome_in_r²SCAN": "The Br stays, and once relaxed lies 1.8 Å above the host's top, bonded to 1 Si (2.25 Å). Nothing leaves within 700 fs. Once relaxed, atoms of the slab that have moved by over 1 Å: 2 Si (the deepest began 0.7 Å beneath the host's top), of which 1 took a like atom's place. The furthest move is 2.56 Å. Bonds between its remaining atoms that are broken: 2 Si–Si. New ones: 3 Si–Si (2.37 to 2.48 Å).", "the_trajectory_in_r²SCAN": {"fs": 700, "steps": 277, "the_projectile's_greatest_depth_Å": 3.4, "its_closest_approaches_Å": {"Si": 1.86}, "greatest_kinetic_energy_of_one_of_the_slab's_atoms_eV": {"Si": {"in_the_trajectory": 5.59, "from_a_head-on_collision_of_two_free_atoms": 19.24}}, "where_the_energy_is_at_the_end_eV": {"the_motion_of_all_that_left": 0.0, "the_motion_of_all_that_stayed": 7.66, "potential_energy": 5.4, "taken_up_by_friction": 11.95, "lost_by_the_total's_error": -0.01}, "some_steps": {"columns": ["fs", "the projectile's depth, Å", "its kinetic energy, eV", "its nearest atom, Å", "the slab's kinetic energy, eV", "the potential energy, eV"], "rows": [[-3.51, 25.64, "Si 3.94", 0.0, -0.64], [9.1, -2.88, 26.1, "Si 3.39", 0.01, -1.09], [17.0, -2.25, 26.81, "Si 2.85", 0.03], [24.8, -1.62, 27.32, "Si 2.36", 0.08, -2.37], [32.6, -0.99, 25.36, "Si 1.96", 0.23, -0.56], [38.5, -0.54, 21.76, "Si 1.87", 1.64, 1.65], [41.1, -0.37, 20.39, "Si 1.91", 2.81, 1.83], [50.6, 0.24, 14.57, "Si 1.87", 7.1, 3.36], [166.2, 3.06, 0.23, "Si 2.40", 6.18, 18.05], [361.2, 2.18, 1.22, "Si 2.89", 7.98, 11.0], [511.2, -0.05, 1.47, "Si 2.64", 6.25, 9.12], [694.2, -2.73, 0.95, "Si 2.29", 6.53, 5.7]]}}, "the_hardest_collision": {"about": "The step with the greatest force on the projectile, before anything had left. Its potential energy counts from the slab at rest and the projectile far away, and is a single point in each method on r²SCAN's structures. ", "fs": 38.5, "depth_Å": -0.54, "nearest_atom": "Si", "distance_Å": 1.87, "r²SCAN_force_eV_per_Å": 14.9, "the_projectile's_kinetic_energy_eV": 21.76, "potential_energy_eV": {"r²SCAN": 1.65, "r²SCAN+rVV10": 1.48, "PBEsol": 1.06, "RPBE": 2.17}, "the_methods'_spread": "1.11 eV, which is 4% of the impact's energy"}, "afterwards": {"about": "The slab was relaxed in r²SCAN to forces of 0.06 eV/Å, which can leave a few tenths of an eV of strain. The lasting energy is that of this slab over the untouched slab's and the free projectile's. The other methods' are single points on r²SCAN's structures. One k-point couples the damage to its periodic images, so each method's value includes +0.46 eV, by which a shifted 2×2 mesh changes r²SCAN's on the same structures.", "methods_on_its_sign": "they agree", "starting_places_with_no_like_atom_within_1_Å": "1 Si", "net_moment_before_and_after_μB": [0.0, 1.0], "the_projectile's_place": "1.59 1.97 1.77", "the_furthest_moves_of_over_1_Å": ["Si from -3.34 1.48 -0.71 to -5.41 0.96 0.70", "Si from -1.78 -0.08 0.00 to -3.42 0.98 -0.53"]}, "tests": [{"test": "The whole impact again in PBEsol, on the slab relaxed in that at the same lattice", "outcome": "The Br stays, and once relaxed lies 2.2 Å beneath the host's top, bonded to 2 Si (2.42 to 2.76 Å). Nothing leaves within 400 fs. Once relaxed, atoms of the slab that have moved by over 1 Å: 13 Si (the deepest began 3.0 Å beneath the host's top), of which 1 took a like atom's place. The furthest move is 2.43 Å. Bonds between its remaining atoms that are broken: 11 Si–Si. New ones: 22 Si–Si (2.30 to 2.75 Å).", "the_projectile's_greatest_depth_Å": 3.59, "the_fastest_recoil_eV": 6.1}, {"test": "The whole impact again in RPBE, on the slab relaxed in that at the same lattice", "outcome": "The Br stays, and once relaxed lies 1.4 Å above the host's top, bonded to 1 Si (2.30 Å). Nothing leaves within 700 fs. Once relaxed, atoms of the slab that have moved by over 1 Å: 4 Si (the deepest began 3.1 Å beneath the host's top), of which 1 took a like atom's place. The furthest move is 2.95 Å. Bonds between its remaining atoms that are broken: 4 Si–Si. New ones: 7 Si–Si (2.40 to 2.76 Å).", "the_projectile's_greatest_depth_Å": 3.34, "the_fastest_recoil_eV": 5.6}], "starting_structure": {"about": "36 atoms at and beneath the first contact, relaxed in r²SCAN. All places are in Cartesian Å, with x and y from the aim, and z from the host's top. The line of flight crosses x = y = 0 at z = 1.99.", "cell": [[10.872, 10.872, 0.0], [-10.872, 10.872, 0.0], [0.0, 0.0, 25.9]], "r²SCAN_gap_on_these_k-points_eV": 0.43, "atoms": ["Si -1.78 -0.08 0.00", "Si 3.65 5.36 0.00", "Si -0.88 4.45 -0.01", "Si 4.55 -0.98 -0.01", "Si -6.32 -0.98 -0.01", "Si -0.88 -6.42 -0.01", "Si -4.76 -2.54 -0.70", "Si 0.69 2.89 -0.71", "Si 2.09 -3.95 -0.71", "Si -3.34 1.48 -0.71", "Si -0.12 0.83 -1.43", "Si -2.70 -1.73 -1.43", "Si 2.74 3.70 -1.44", "Si 2.91 -1.90 -1.45", "Si -2.53 3.54 -1.45", "Si 0.04 -4.76 -1.45", "Si -5.40 0.67 -1.45", "Si 5.47 0.67 -1.45", "Si 0.04 6.11 -1.45", "Si -1.33 -3.25 -2.67", "Si 1.39 -0.53 -2.67", "Si 4.11 2.19 -2.68", "Si -1.32 2.18 -2.98", "Si -4.04 -0.53 -2.98", "Si 1.39 4.90 -2.98", "Si 4.11 -3.25 -2.98", "Si 0.05 -1.92 -4.08", "Si 2.73 0.85 -4.08", "Si -2.71 -4.59 -4.08", "Si -2.66 0.81 -4.31", "Si 0.01 3.57 -4.31", "Si -1.27 -0.59 -5.55", "Si 1.41 2.17 -5.55", "Si 1.37 -3.23 -5.55", "Si 4.05 -0.48 -5.55", "Si 0.05 0.81 -6.90"]}, "notes_on_the_results": {"doubts": ["The run reached its limit of time at 700 fs, so more might yet have happened."]}, "run_times": ["r²SCAN relaxation in VASP (176 atoms): 1,310 s on 32 vCPUs (Intel Xeon).", "single points of a free atom or molecule in VASP, in several spin states (r²SCAN) (1 atoms): 69 s on 16 vCPUs (AMD EPYC).", "a leg of a r²SCAN trajectory in VASP, 7 runs (177 atoms): 4,276 to 7,437 s each on 32 vCPUs (AMD EPYC, Intel Xeon).", "single points in VASP (r²SCAN, r²SCAN+rVV10, PBEsol, RPBE), 3 runs (176 to 177 atoms): 286 to 1,281 s each on 32 vCPUs (AMD EPYC, Intel Xeon).", "single points of a free atom or molecule in VASP, in several spin states (r²SCAN, r²SCAN+rVV10, PBEsol, RPBE) (1 atoms): 70 s on 16 vCPUs (AMD EPYC).", "r²SCAN relaxation in VASP, after an impact (177 atoms): 6,031 s on 32 vCPUs (AMD EPYC).", "single point in VASP (r²SCAN), 2 runs (176 to 177 atoms): 540 to 1,548 s each on 32 vCPUs (Intel Xeon).", "r²SCAN single point in VASP, with Bader's charges by critic2 (176 atoms): 283 s on 32 vCPUs (AMD EPYC).", "PBEsol relaxation in VASP (176 atoms): 765 s on 32 vCPUs (AMD EPYC).", "single points of a free atom or molecule in VASP, in several spin states (PBEsol) (1 atoms): 59 s on 16 vCPUs (Intel Xeon).", "a leg of a PBEsol trajectory in VASP, 3 runs (177 atoms): 964 to 7,310 s each on 32 vCPUs (AMD EPYC).", "PBEsol relaxation in VASP, after an impact (177 atoms): 5,220 s on 32 vCPUs (AMD EPYC).", "RPBE relaxation in VASP (176 atoms): 800 s on 32 vCPUs (AMD EPYC).", "single points of a free atom or molecule in VASP, in several spin states (RPBE) (1 atoms): 19 s on 16 vCPUs (Intel Xeon).", "a leg of a RPBE trajectory in VASP, 4 runs (177 atoms): 1,319 to 7,415 s each on 32 vCPUs (AMD EPYC, Intel Xeon).", "RPBE relaxation in VASP, after an impact (177 atoms): 1,664 s on 32 vCPUs (AMD EPYC)."]}